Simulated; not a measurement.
{"series": "Selective deposition: Ru(tmm)(CO)₃ [tricarbonyl(trimethylenemethane)ruthenium] on a layer of phenol on each surface", "what_changes": "the surface", "about": "These values are gathered from the members' own records, and the series may have further members that aren't given here. A pair of members is compared in the methods that have both. The methods disagree on it if two put it in opposite orders, each by more than any stated margin, and it's otherwise too close to tell if one is within that margin. Signs are counted likewise. A percentage is null where the mean size is within the margin. Agreement between methods doesn't show that they're right.", "quantities": [{"quantity": "the whole precursor's adsorption energy on the full layer, in eV", "methods_and_checks": ["Plane-wave PAW DFT on slabs in the DFT code. Learned potentials proposed the structures, r²SCAN+rVV10 converged them, and any other method is a single point on those. Energies have no zero-point terms. Each member has the fastest of its searched reactions, by transition-state theory at 250 °C and 10 Pa, so the sort can change along the series. A product can fall back until its by-product leaves, or until a further step uses it up, which is assumed to take a second. An H atom that splits off an arriving molecule on a metal is assumed not to return. The layer is one packing in a small periodic cell, on an ideal slab, and a missing molecule repeats in every cell. A real layer has a range of gaps, and boundaries and dirt, and can spread aside to make room. A co-reactant can also change it, as by hydrolysing a silane's remaining ligands. So these numbers don't say whether a real film grows. No barrier in a layer has been checked against a measurement. Forty cases on layers were searched again, from another seed and with twice the effort. In r²SCAN+rVV10, 76 bound states moved by 0.06 eV on average (5% of the binding), and three were lower by 0.2 to 0.9 eV. 126 reactions' tops moved by 0.15 eV (13% of their mean distance from the gas's level): 12 were lower by 0.2 to 1.3 eV, and 14 higher by 0.2 to 1.0. So the fastest rate at 250 °C moved over a hundredfold on 17 of 75 faces. Both searches share their potentials and their rules for sites, and can miss the same path. These are calculated steps on ideal slabs, and no forecast of whether or where a film grows, even where the methods agree. A rule that we built on such steps called 22 of 50 published cases of selective deposition rightly (44%), where always saying “no selectivity” gets 25."], "members": [{"member": "bare Ru(0001)", "r²SCAN+rVV10": -0.63, "rev-vdW-DF2": -0.51, "optB88-vdW": -0.7}]}, {"quantity": "the energy of the fastest reaction's top on the full layer, from the reactants, in eV"}, {"quantity": "the whole precursor's adsorption energy on the layer with one molecule missing, in eV", "methods_and_checks": ["Plane-wave PAW DFT on slabs in the DFT code. Learned potentials proposed the structures, r²SCAN+rVV10 converged them, and any other method is a single point on those. Energies have no zero-point terms. Each member has the fastest of its searched reactions, by transition-state theory at 250 °C and 10 Pa, so the sort can change along the series. A product can fall back until its by-product leaves, or until a further step uses it up, which is assumed to take a second. An H atom that splits off an arriving molecule on a metal is assumed not to return. The layer is one packing in a small periodic cell, on an ideal slab, and a missing molecule repeats in every cell. A real layer has a range of gaps, and boundaries and dirt, and can spread aside to make room. A co-reactant can also change it, as by hydrolysing a silane's remaining ligands. So these numbers don't say whether a real film grows. No barrier in a layer has been checked against a measurement. Forty cases on layers were searched again, from another seed and with twice the effort. In r²SCAN+rVV10, 76 bound states moved by 0.06 eV on average (5% of the binding), and three were lower by 0.2 to 0.9 eV. 126 reactions' tops moved by 0.15 eV (13% of their mean distance from the gas's level): 12 were lower by 0.2 to 1.3 eV, and 14 higher by 0.2 to 1.0. So the fastest rate at 250 °C moved over a hundredfold on 17 of 75 faces. Both searches share their potentials and their rules for sites, and can miss the same path. These are calculated steps on ideal slabs, and no forecast of whether or where a film grows, even where the methods agree. A rule that we built on such steps called 22 of 50 published cases of selective deposition rightly (44%), where always saying “no selectivity” gets 25."], "members": [{"member": "bare Ru(0001)", "r²SCAN+rVV10": -4.0, "rev-vdW-DF2": -3.44, "optB88-vdW": -3.35}]}, {"quantity": "the energy of the fastest reaction's top on the layer with one molecule missing, from the reactants, in eV"}]}